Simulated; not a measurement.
{"formula": "Ge(PO4)F", "space_group": "Pnma", "property": "band gap", "method": {"name": "HSE06, without phonons or spin–orbit coupling, but for the values that name the coupling", "program": "dft"}, "structure": {"cell": {"a": 7.194, "b": 6.029, "c": 7.07}, "sites": [["Ge", "4c", 0.127, 0.25, 0.2471], ["P", "4c", 0.3718, 0.25, 0.6191], ["O", "4c", 0.0514, 0.25, 0.9986], ["O", "4c", 0.1985, 0.25, 0.4945], ["O", "8d", 0.13, 0.5514, 0.2538], ["F", "4c", 0.3785, 0.25, 0.1622]], "relaxed_in": "r²SCAN", "starting_structure": "a guess, made by putting other elements into another crystal's structure, and relaxing or resizing it with learned potentials"}, "values": {"band_gap_eV": 5.47, "gap_type": "direct", "valence_top_at": "Γ", "conduction_bottom_at": "Γ", "least_direct_gap_eV": 5.47, "band_gap_with_spin_orbit_eV": 5.47}, "ground_state": {"method": "r²SCAN", "program": "dft", "energy_above_hull_meV_per_atom": 0, "band_gap_eV": 4.23, "magnetic_order": "none"}, "notes_on_the_results": {"notes": ["Spin–orbit coupling doesn't change the gap in r²SCAN on this structure, and so is taken not to change HSE06's."], "on_the_method": {"known_error": "In our tests on crystals other than halides to which it gave 4 to 6 eV, HSE06 missed 14 measured band gaps by 0.4 eV on average, nearly always too narrow, and 28 edges of absorption by as much, either way."}}, "run_times": {"this_property": ["HSE06 single point with band energies (28 atoms, 3×3×3 k-mesh, bands at 7 k-points): 30 s on 16 vCPUs (AMD EPYC).", "r²SCAN+SOC single point with band energies (28 atoms, 36 k-points, with a search for the band edges over many further k-points): 18 s on 16 vCPUs (AMD EPYC).", "Together these used 13 vCPU-minutes.", "Of these, the runs added for a study of the band edges with spin–orbit coupling (methods run: r²SCAN+SOC) used 4.8 vCPU-minutes.", "A calculation may also rest on runs that weren't added for it."]}}